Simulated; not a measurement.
{"formula": "Ac2FeN3", "space_group": "Immm", "property": "magnetic ground state among collinear orders", "method": {"name": "r²SCAN", "program": "dft", "known_error": "On insulators without a U in our tests, it told rightly whether a magnet has a net moment or is an antiferromagnet in 124 of 135, missed measured ordered moments by 0.4 μB on average, and gave an order to 9 of 22 that really have none."}, "notes": ["The moments are spins alone, and a site's is that within a sphere whose radius is about 0.4 of its atom's shortest bond.", "A label such as N2 counts that element's sites, in the structure's order.", "The values with spin–orbit coupling rest on a further run, with no atom moved and the spins started along c. All the others leave it out."], "caution": "Some of these results are doubtful; see the notes after them.", "values": {"magnetic_order": "antiferromagnetic", "kind_of_order_is_decided_in_this_method": true, "net_moment_μB_per_formula_unit": 0.0, "site_moments_μB": {"Fe": [2.4, -2.4], "N2": [0.03, -0.03]}, "with_spin_orbit": {"sizes_of_spin_moments_μB": {"Fe": 2.4}}, "without_it_on_the_same_k_points": {"sizes_of_spin_moments_μB": {"Fe": 2.4}}, "list_of_orders": [{"order": "the ground state's order (spins opposed in all of the Fe–Fe pairs at 3.84 Å, all at 3.96 Å and half at 7.07 Å)", "energy_meV_per_magnetic_atom": -109}, {"order": "spins opposed in none of the Fe–Fe pairs at 3.84 Å, all at 3.96 Å and half at 7.07 Å", "energy_meV_per_magnetic_atom": -89}, {"order": "spins opposed in all of the Fe–Fe pairs at 3.84 Å, none at 3.96 Å and half at 7.07 Å", "energy_meV_per_magnetic_atom": -9.5}, {"order": "parallel spins", "energy_meV_per_magnetic_atom": 0}]}, "structure": {"cell": {"a": 3.858, "b": 3.91, "c": 13.069}, "sites": [["Fe", "2a", 0, 0, 0], ["Ac", "4i", 0, 0, 0.3546], ["N", "2d", 0.5, 0, 0.5], ["N", "4i", 0, 0, 0.152]], "relaxed_in": "r²SCAN", "starting_structure": "a guess, made by putting other elements into another crystal's structure, and relaxing or resizing it with learned potentials"}, "ground_state": {"method": "r²SCAN", "program": "dft", "energy_above_hull_meV_per_atom": 33}, "notes_on_the_results": {"notes": ["By their coarse meshes of k-points, the list's energies can be several meV off.", "Spins are opposed in all of the Fe–Fe pairs at 3.86 Å and in all at 3.91 Å. The spins form alternating (110) layers, 2.7 Å apart. The pairs that N bridges at over 140° are Fe–N–Fe at 3.91 Å (180°), all opposed.", "This is the lowest state found from six collinear starts. The list's distances and energies, per Fe, are from rougher runs with fewer k-points, on the structure relaxed from parallel spins. With the two compared states relaxed and with the full k-points, this state lies 117 meV per Fe below parallel spins. The list leaves out further states, from +3.5 up. In the list, the state at 0 is a metal.", "Without a U, the gap in r²SCAN of a compound with moments on an open d shell can be several times too narrow."]}}